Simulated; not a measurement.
{"material": "P6₃/mmc Ti₃Al(20-21) on Pnnm RuAs₂(010)", "family": "metals on semiconductors and insulators", "design": {"substrate": "RuAs2", "film": "Ti3Al", "fit": 1}, "method": "One abrupt interface between two stoichiometric slabs in vacuum, at 0 K, with the film strained to the substrate. Indices are on the axes of each space group's standard setting. Each crystal was relaxed beforehand in r²SCAN+rVV10 in VASP. The learned potential PET-MAD ranked its faces and endings, and with D3 chose the arrangement, and but for magnetic metals and some other magnets set the film's thinning and inner displacements and each slab's far face, which DFT holds as they are. r²SCAN+rVV10 in our DFT code (PAW, 480 eV, dipole correction) relaxed up to 6 Å on each side of the interface, and the same atoms of each slab alone, for up to three pairs of endings. The values are those of the pair with the highest work of separation less the cost of its two cuts, which is the potential's less what the bare slabs gain in DFT. Band edges are those of the unstrained bulk crystals in HSE06, plus any spin–orbit shift from r²SCAN in VASP, lined up by the atoms' potentials in each slab's middle, and followed to the interface along any field there.", "check_against_measurements": {"summary": "The barriers were compared with published measurements on 249 pairs, whatever face was measured and with a pair's two barriers related by its measured gap, and were 0.45 eV off for electrons and 0.53 for holes (root mean square), with the largest misses on wide gaps. Their differences between two substrates under one metal beat predicting none, though for electrons only narrowly without the gaps of over 5 eV, but those between two metals on one substrate didn't: they were 0.44 eV off against 0.38, though 70% of those measured at 0.2 eV or more had the right sign. The works were compared with those of 62 pairs, mostly from liquid drops on ceramics or glass and then raised by 28% (the median by which the solid metals' calculated surface energies exceed their liquids' measured surface tensions), and were 0.76 J/m² too high on average, most of all on nitrides, SiC and diamond, and their differences were worse than predicting none (1.04 against 0.54 J/m²). The dipole is unchecked. Where two metals' barriers were calculated to differ by 0.65 eV or more, the measured difference was typically a third of that, so a ranking of metals is the calculation's, and may not hold in real contacts. The 25 electron barriers that were calculated at 0.6 eV or less, with 1.5 eV or more for holes, were 0.5 eV too low on average. About a fifth of the library was added after this comparison: most of its magnets, ordered alloys and semimetals, every crystal of over 24 atoms, and those with Pr, Nd or a noble gas. Eleven electron barriers with those metals, seven of them Cr's, were then 0.77 eV off, or 0.43 without Cr on BN, which was 2.2 eV too low. Three more were stopped unfinished.", "properties": {"electron barrier": {"bar": "missed, with an error in a change of substrate of 0.63 eV, against a bar of 0.40 and 1.31 for predicting no change", "least_change_taken_as_resolved": "0.65 eV"}, "hole barrier": {"bar": "missed, with an error in a change of substrate of 0.80 eV, against a bar of 0.40 and 1.71 for predicting no change", "least_change_taken_as_resolved": "0.8 eV"}}, "failed": {"a barrier's change between two metals on one substrate": "an error of 0.44 eV, against a bar of 0.40 and 0.38 for predicting no change", "work of separation": "an error in a change of 1.04 J/m², against a bar of 0.45 and 0.54 for predicting no change"}}, "known_limit": "Against measurements of liquid metals on crystals with a gap, this method's works of separation did worse than predicting no change. They are those of ideal, clean faces, and can be many times the measured ones, above all on diamond, SiC and nitrides.", "warnings": ["Nothing tests how far the two crystals would react in time, or whether this interface could be grown. Other faces, endings or oxygen contents can give very different values."], "caution": "Some of these results are doubtful; see the notes after them.", "substrate": {"formula": "RuAs2", "space_group": "Pnnm", "lattice_lengths_A": [5.427, 6.193, 2.992], "face": "(010)", "cells_in_the_ending": 1, "outer_planes_before_relaxing": "As, Ru at 0.8 Å, As at 1.7 Å", "on_the_relaxed_bare_face": "each element's outermost atom lies at a depth of 0.0 Å for As and 1.0 Å for Ru", "hse06_gap_eV": 1.0, "r2scan_rvv10_gap_without_spin_orbit_coupling_eV": 0.62, "spin_orbit_coupling_included": true, "bare_ionisation_energy_eV": 5.89, "bare_electron_affinity_eV": 4.89}, "film": {"formula": "Ti3Al", "space_group": "P6_3/mmc", "lattice_lengths_A": [5.74, 5.74, 4.624], "face": "(20-21)", "cells_in_the_ending": 1, "outer_planes_before_relaxing": "Ti₃Al, Ti₃Al at 0.4 Å, Ti₃Al at 2.2 Å, Ti₃Al at 2.6 Å", "on_the_relaxed_bare_face": "each element's outermost atom lies at a depth of 0.0 Å for Ti and 0.0 Å for Al", "note": "The lattice lengths are the unstrained crystal's, and the bare levels the strained film's.", "bare_work_function_eV": 3.98}, "fit": "1 cell of Ti₃Al(20-21) on 4 of RuAs₂(010), with [1-210] along [001], in 64.9 Å² and 144 atoms; the film is strained by +4.2% and +3.4% in the plane and −2.8% along its normal", "values": {"electron_barrier_eV": -0.02, "hole_barrier_eV": 1.02, "work_of_separation_J_per_m2": 3.44, "shortest_distance_across_A": 2.42, "interface_dipole_eV": -0.9}, "standard_errors": {"electron_barrier_eV": 0.2, "hole_barrier_eV": 0.2, "interface_dipole_eV": 0.2}, "definitions": {"electron_barrier_eV": "The substrate's conduction edge less the Fermi level.", "hole_barrier_eV": "The Fermi level less the substrate's valence edge.", "work_of_separation_J_per_m2": "The energy to part the interface into two relaxed slabs, with the film still strained.", "shortest_distance_across_A": "The shortest distance between an atom of the substrate and one of the film.", "interface_dipole_eV": "How far joining raises the film's levels against the substrate's, from where a common vacuum level puts them.", "standard_errors": "Rough allowances for tied endings, a field in a slab, charge in r²SCAN's bands or a semimetal's gap on the k-mesh. They aren't statistical, and leave out the method's own error."}, "search": ["the learned potential PET-MAD, with D3's dispersion, relaxed 32 placings, and has a work of separation of 3.86 J/m² for this one", "RuAs₂ ends, before relaxing and in one cell of its face, in As, Ru at 0.8 Å, As at 1.7 Å", "Ti₃Al ends, before relaxing and in one cell of its face, in Ti₃Al, Ti₃Al at 0.4 Å, Ti₃Al at 2.2 Å, Ti₃Al at 2.6 Å"], "other_endings": [], "bonding": "shortest distance across 2.42 Å (Al–As, the film's atom first); contacts within 1.17 times their covalent radii and 0.7 Å of both atoms' shortest: Al–As 1.5 per nm² at 2.42 Å, Ti–As 18.5 per nm² at 2.45–2.98 Å, Ti–Ru 13.9 per nm² at 2.67–3.03 Å, Al–Ru 4.6 per nm² at 2.68–2.98 Å", "structure": {"cell_A": [[-5.983, 0.0, 0.0], [-2.992, -10.855, 0.0], [0.0, 0.0, 50.4]], "symbols": "As Ru As As Ru As As Ru As As Ru As As Ru As As Ru As As Ru As As Ru As As Ru As As Ru As As Ru As As Ru As As Ru As As Ru As As Ru As As Ru As As Ru As As Ru As As Ru As As Ru As As Ru As As Ru As As Ru As As Ru As As Ru As As Ru As As Ru As As Ru As As Ru As As Ru As As Ru As As Ru As Ti Ti Al Ti Ti Al Ti Ti Ti Ti Al Ti Ti Al Ti Ti Ti Ti Al Ti Ti Al Ti Ti Ti Ti Al Ti Ti Al Ti Ti Ti Ti Al Ti Ti Al Ti Ti Ti Ti Al Ti Ti Al Ti Ti", "substrate_atoms": 96, "positions_from_the_learned_potential_A": [[-5.98, -0.9, 7.38], [-4.49, -2.64, 8.32], [-5.98, -4.47, 9.04], [-4.48, -1.78, 10.5], [-5.98, -5.42, 11.32], [-4.48, -3.65, 12.15], [-5.98, -0.93, 13.58], [-4.49, -2.71, 14.4], [-5.98, -4.5, 15.23], [-4.49, -1.79, 16.67], [-5.98, -5.43, 17.5], [-4.49, -3.64, 18.33], [-5.98, -0.93, 19.77], [-4.49, -2.71, 20.6], [-5.98, -4.5, 21.42], [-4.49, -1.79, 22.87], [-5.98, -5.43, 23.69], [-4.49, -3.64, 24.52], [-5.98, -0.93, 25.94], [-4.48, -2.71, 26.77], [-6.0, -4.52, 27.59], [-4.42, -1.7, 28.95], [-6.08, -5.42, 29.97], [-4.62, -3.55, 30.52], [-2.99, -0.9, 7.38], [-1.5, -2.64, 8.32], [-2.98, -4.47, 9.04], [-1.49, -1.78, 10.5], [-2.99, -5.42, 11.32], [-1.49, -3.65, 12.15], [-2.99, -0.93, 13.58], [-1.5, -2.71, 14.4], [-2.99, -4.5, 15.23], [-1.5, -1.79, 16.67], [-2.99, -5.43, 17.5], [-1.5, -3.64, 18.33], [-2.99, -0.93, 19.77], [-1.5, -2.71, 20.6], [-2.99, -4.5, 21.42], [-1.5, -1.79, 22.87], [-2.99, -5.43, 23.69], [-1.5, -3.64, 24.52], [-2.99, -0.93, 25.94], [-1.49, -2.72, 26.79], [-3.02, -4.53, 27.58], [-1.45, -1.7, 29.0], [-3.1, -5.45, 29.92], [-1.71, -3.57, 30.6], [-5.98, -6.33, 7.38], [-4.49, -8.07, 8.32], [-5.98, -9.9, 9.04], [-4.48, -7.21, 10.5], [-5.98, -10.85, 11.32], [-4.48, -9.08, 12.15], [-5.98, -6.35, 13.58], [-4.49, -8.14, 14.4], [-5.98, -9.93, 15.23], [-4.49, -7.22, 16.67], [-2.99, 0.0, 17.5], [-4.49, -9.07, 18.33], [-5.98, -6.35, 19.77], [-4.49, -8.14, 20.6], [-5.98, -9.93, 21.42], [-4.49, -7.22, 22.87], [-2.99, 0.0, 23.69], [-4.49, -9.07, 24.52], [-5.99, -6.37, 25.94], [-4.5, -8.15, 26.8], [-5.97, -9.95, 27.6], [-4.56, -7.15, 29.02], [-2.91, -0.02, 29.93], [-4.35, -9.05, 30.63], [-2.99, -6.33, 7.38], [-7.48, -8.07, 8.32], [-2.98, -9.9, 9.04], [-7.47, -7.21, 10.5], [-8.97, -10.85, 11.32], [-7.47, -9.08, 12.15], [-2.99, -6.35, 13.58], [-7.48, -8.14, 14.4], [-2.99, -9.93, 15.23], [-7.48, -7.22, 16.67], [0.0, 0.0, 17.5], [-7.48, -9.07, 18.33], [-2.99, -6.35, 19.77], [-7.48, -8.14, 20.6], [-2.99, -9.93, 21.42], [-7.48, -7.22, 22.87], [0.0, 0.0, 23.69], [-7.48, -9.07, 24.52], [-3.0, -6.37, 25.94], [-7.49, -8.14, 26.8], [-2.98, -9.95, 27.6], [-7.53, -7.13, 29.0], [-5.88, -0.04, 29.94], [-7.34, -9.01, 30.6], [-5.38, -10.17, 43.01], [-8.29, -10.17, 43.02], [-6.84, -4.77, 43.02], [-3.85, -4.71, 43.02], [-0.86, -1.75, 42.59], [-3.85, -1.75, 42.71], [-2.38, -7.15, 42.63], [-5.33, -7.16, 42.62], [-2.41, -3.51, 41.02], [-5.28, -3.51, 41.02], [-6.84, -8.9, 40.98], [-3.85, -8.95, 41.02], [-6.84, -6.02, 40.54], [-3.85, -6.0, 40.58], [-5.3, -0.53, 40.56], [-2.41, -0.53, 40.56], [-2.4, -7.72, 38.88], [-5.3, -7.72, 38.88], [-3.85, -2.27, 38.82], [-0.86, -2.26, 38.88], [-6.85, -10.21, 38.44], [-3.85, -10.2, 38.47], [-5.3, -4.75, 38.44], [-2.4, -4.75, 38.43], [-5.42, -1.1, 36.75], [-2.31, -1.11, 36.77], [-3.83, -6.48, 36.75], [-6.84, -6.51, 36.76], [-3.84, -3.57, 36.32], [-6.82, -3.59, 36.35], [-5.34, -8.96, 36.32], [-8.43, -8.98, 36.34], [-5.28, -5.38, 34.65], [-2.22, -5.32, 34.63], [-3.99, -10.74, 34.59], [-6.98, -10.7, 34.67], [-3.81, -7.75, 34.28], [-6.84, -7.77, 34.26], [-2.42, -2.28, 34.26], [-5.49, -2.29, 34.21], [-5.63, -9.54, 32.66], [-2.69, -9.51, 32.62], [-6.5, -4.25, 32.62], [-3.51, -4.09, 32.6], [-1.25, -1.25, 31.91], [-4.16, -0.99, 32.06], [-7.75, -6.67, 31.88], [-4.74, -6.69, 31.91]], "relaxed_positions_A": [[-5.98, -0.9, 7.38], [-4.49, -2.64, 8.32], [-5.98, -4.47, 9.04], [-4.48, -1.78, 10.5], [-5.98, -5.42, 11.32], [-4.48, -3.65, 12.15], [-5.98, -0.93, 13.58], [-4.49, -2.71, 14.4], [-5.98, -4.5, 15.23], [-4.49, -1.79, 16.67], [-5.98, -5.43, 17.5], [-4.49, -3.64, 18.33], [-5.98, -0.93, 19.77], [-4.49, -2.71, 20.6], [-5.98, -4.5, 21.42], [-4.49, -1.79, 22.87], [-5.98, -5.43, 23.69], [-4.49, -3.64, 24.52], [-5.98, -0.93, 25.94], [-4.48, -2.7, 26.75], [-5.97, -4.51, 27.6], [-4.41, -1.7, 28.95], [-6.03, -5.4, 29.97], [-4.58, -3.54, 30.48], [-2.99, -0.9, 7.38], [-1.5, -2.64, 8.32], [-2.98, -4.47, 9.04], [-1.49, -1.78, 10.5], [-2.99, -5.42, 11.32], [-1.49, -3.65, 12.15], [-2.99, -0.93, 13.58], [-1.5, -2.71, 14.4], [-2.99, -4.5, 15.23], [-1.5, -1.79, 16.67], [-2.99, -5.43, 17.5], [-1.5, -3.64, 18.33], [-2.99, -0.93, 19.77], [-1.5, -2.71, 20.6], [-2.99, -4.5, 21.42], [-1.5, -1.79, 22.87], [-2.99, -5.43, 23.69], [-1.5, -3.64, 24.52], [-2.98, -0.93, 25.94], [-1.48, -2.72, 26.79], [-3.01, -4.51, 27.59], [-1.43, -1.69, 29.04], [-3.12, -5.44, 29.92], [-1.69, -3.59, 30.66], [-5.98, -6.33, 7.38], [-4.49, -8.07, 8.32], [-5.98, -9.9, 9.04], [-4.48, -7.21, 10.5], [-5.98, -10.85, 11.32], [-4.48, -9.08, 12.15], [-5.98, -6.35, 13.58], [-4.49, -8.14, 14.4], [-5.98, -9.93, 15.23], [-4.49, -7.22, 16.67], [-2.99, 0.0, 17.5], [-4.49, -9.07, 18.33], [-5.98, -6.35, 19.77], [-4.49, -8.14, 20.6], [-5.98, -9.93, 21.42], [-4.49, -7.22, 22.87], [-2.99, 0.0, 23.69], [-4.49, -9.07, 24.52], [-5.98, -6.36, 25.95], [-4.5, -8.15, 26.8], [-5.97, -9.95, 27.61], [-4.54, -7.16, 29.05], [-2.93, -0.02, 29.94], [-4.34, -9.05, 30.65], [-2.99, -6.33, 7.38], [-7.48, -8.07, 8.32], [-2.98, -9.9, 9.04], [-7.47, -7.21, 10.5], [-8.97, -10.85, 11.32], [-7.47, -9.08, 12.15], [-2.99, -6.35, 13.58], [-7.48, -8.14, 14.4], [-2.99, -9.93, 15.23], [-7.48, -7.22, 16.67], [0.0, 0.0, 17.5], [-7.48, -9.07, 18.33], [-2.99, -6.35, 19.77], [-7.48, -8.14, 20.6], [-2.99, -9.93, 21.42], [-7.48, -7.22, 22.87], [0.0, 0.0, 23.69], [-7.48, -9.07, 24.52], [-3.0, -6.37, 25.94], [-7.48, -8.14, 26.79], [-2.97, -9.94, 27.61], [-7.52, -7.11, 29.03], [-5.84, -0.04, 29.95], [-7.31, -8.99, 30.63], [-5.41, -10.24, 43.08], [-8.33, -10.24, 43.09], [-6.88, -4.85, 43.08], [-3.88, -4.79, 43.09], [-0.9, -1.82, 42.65], [-3.89, -1.82, 42.78], [-2.41, -7.23, 42.7], [-5.36, -7.23, 42.69], [-2.45, -3.58, 41.09], [-5.32, -3.58, 41.09], [-6.88, -8.97, 41.04], [-3.88, -9.02, 41.09], [-6.88, -6.09, 40.61], [-3.89, -6.07, 40.65], [-5.33, -0.61, 40.63], [-2.45, -0.61, 40.63], [-2.43, -7.8, 38.94], [-5.34, -7.8, 38.95], [-3.89, -2.35, 38.89], [-0.89, -2.33, 38.95], [-6.88, -10.28, 38.51], [-3.89, -10.28, 38.54], [-5.34, -4.83, 38.51], [-2.44, -4.83, 38.5], [-5.45, -1.18, 36.8], [-2.34, -1.17, 36.81], [-3.86, -6.55, 36.81], [-6.88, -6.56, 36.82], [-3.85, -3.65, 36.37], [-6.86, -3.65, 36.4], [-5.35, -9.01, 36.39], [-8.46, -9.04, 36.39], [-5.35, -5.43, 34.71], [-2.26, -5.39, 34.64], [-4.0, -10.81, 34.63], [-6.99, -10.74, 34.72], [-3.86, -7.83, 34.33], [-6.86, -7.82, 34.29], [-2.43, -2.37, 34.29], [-5.5, -2.36, 34.26], [-5.61, -9.62, 32.67], [-2.69, -9.6, 32.63], [-6.57, -4.29, 32.69], [-3.62, -4.19, 32.64], [-1.23, -1.29, 31.95], [-4.14, -1.08, 32.09], [-7.81, -6.69, 31.89], [-4.78, -6.75, 31.99]], "largest_force_eV_per_A": 0.064}, "notes_on_the_results": {"warnings": ["Alone, the slab of RuAs₂ has states deep in its gap, as a face that isn't fully reconstructed does. Its bare levels, the dipole and the work may therefore be far from a real surface's, and so may the line-up where the crystals hardly bond.", "The Fermi level has reached r²SCAN's own conduction band, whose carriers hold it back, so the barriers are less sure. The edges are read just behind the relaxed atoms.", "A negative barrier's size isn't reliable, since the edges were corrected after the charge had settled, and the k-mesh misses the band's extremum. It means that there is little or no barrier, and that the other is about the gap."]}, "run_times": ["structure search with the learned potential PET-MAD and D3 (144 atoms): 358 s on 16 vCPUs (AMD EPYC).", "r²SCAN+rVV10 potentials and edges of a bulk crystal in our DFT code (6 atoms): 9 s on 16 vCPUs (AMD EPYC).", "HSE06 band edges of a bulk crystal in our DFT code (6 atoms): 8 s on 16 vCPUs (AMD EPYC).", "r²SCAN+rVV10 relaxation of a slab in our DFT code, 3 runs (48 to 144 atoms): 147 to 1,157 s each on 16 vCPUs (Intel Xeon).", "r²SCAN+rVV10 single point of a slab in our DFT code (144 atoms): 462 s on 60 vCPUs (AMD EPYC).", "r²SCAN+rVV10 single point of a slab in our DFT code, 2 runs (48 to 96 atoms): 138 to 249 s each on 16 vCPUs (Intel Xeon)."]}